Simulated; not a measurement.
{"series": "Adsorption of SiH2I2 on layered materials", "what_changes": "the material", "about": "These values are gathered from the members' own records, and the series may have further members that aren't given here. A pair of members is compared in the methods that have both. The methods disagree on it if two put it in opposite orders, each by more than any stated margin, and it's otherwise too close to tell if one is within that margin. Signs are counted likewise. A percentage is null where the mean size is within the margin. Agreement between methods doesn't show that they're right.", "quantities": [{"quantity": "adsorption energy, in eV", "methods_and_checks": ["Plane-wave PAW DFT, with one adsorbate in a periodic slab's cell. A learned potential proposed the poses, r²SCAN+rVV10 relaxed the best, and the other functionals took its lowest structure, which they relaxed again on metals and left as it was elsewhere, so another form may be lower in them. Each value is for the lowest structure found in which the adsorbate stays whole, counted from the clean slab and the free adsorbate, and is negative for binding. A member that reacted in every start, or in effect in its lowest structure, is missing. Reactions weren't searched for and no barrier was calculated, so a member with no remark on a lower product may be only metastable too. Members can also differ in their cell, as each one's coverage shows, and unlike surfaces in their slab's thickness and in how fully they're ended."], "members": [{"member": "a free sheet of graphene", "note": "0.8 per nm²; no bond to the surface; its class is unchecked against measurements", "r²SCAN+rVV10": -0.41, "rev-vdW-DF2": -0.41, "RPBE-D3": -0.41}, {"member": "a free monolayer of h-BN", "note": "0.7 per nm²; no bond to the surface; its class is unchecked against measurements", "r²SCAN+rVV10": -0.39, "rev-vdW-DF2": -0.38, "RPBE-D3": -0.39, "HSE06-D3": -0.54, "ωB97M-V": -0.49}, {"member": "a free monolayer of MoS₂", "note": "0.7 per nm²; no bond to the surface; its class is unchecked against measurements", "r²SCAN+rVV10": -0.43, "rev-vdW-DF2": -0.43, "RPBE-D3": -0.51, "HSE06-D3": -0.79, "ωB97M-V": -0.55}, {"member": "a free monolayer of WS₂", "note": "0.7 per nm²; no bond to the surface; its class is unchecked against measurements", "r²SCAN+rVV10": -0.42, "rev-vdW-DF2": -0.43, "RPBE-D3": -0.53, "HSE06-D3": -0.82, "ωB97M-V": -0.54}, {"member": "a free monolayer of WSe₂", "note": "0.7 per nm²; no bond to the surface; its class is unchecked against measurements", "r²SCAN+rVV10": -0.43, "rev-vdW-DF2": -0.41, "RPBE-D3": -0.56, "HSE06-D3": -0.85, "ωB97M-V": -0.55}], "agreement": {"margin": 0.05, "all methods": {"on_each_member's_sign": {"agree": 5, "disagree": 0}, "on_each_pair's_order": {"agree": 0, "disagree": 0, "too_close_to_tell": 10}}, "rev-vdW-DF2 against r²SCAN+rVV10": {"on_each_member's_sign": {"agree": 5, "disagree": 0}, "on_each_pair's_order": {"agree": 0, "disagree": 0, "too_close_to_tell": 10}, "mean_difference": 0.004, "mean_absolute_difference_as_percent_of_the_mean_size": 1.9, "mean_absolute_difference_in_changes_between_members_as_percent_of_their_mean_size": null}, "RPBE-D3 against r²SCAN+rVV10": {"on_each_member's_sign": {"agree": 5, "disagree": 0}, "on_each_pair's_order": {"agree": 0, "disagree": 0, "too_close_to_tell": 10}, "mean_difference": -0.064, "mean_absolute_difference_as_percent_of_the_mean_size": 15.4, "mean_absolute_difference_in_changes_between_members_as_percent_of_their_mean_size": null}, "HSE06-D3 against r²SCAN+rVV10": {"on_each_member's_sign": {"agree": 4, "disagree": 0}, "on_each_pair's_order": {"agree": 0, "disagree": 0, "too_close_to_tell": 6}, "mean_difference": -0.333, "mean_absolute_difference_as_percent_of_the_mean_size": 79.6, "mean_absolute_difference_in_changes_between_members_as_percent_of_their_mean_size": null}, "ωB97M-V against r²SCAN+rVV10": {"on_each_member's_sign": {"agree": 4, "disagree": 0}, "on_each_pair's_order": {"agree": 0, "disagree": 0, "too_close_to_tell": 6}, "mean_difference": -0.115, "mean_absolute_difference_as_percent_of_the_mean_size": 27.5, "mean_absolute_difference_in_changes_between_members_as_percent_of_their_mean_size": null}}}]}